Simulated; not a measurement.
{"property": "local vibrational modes of a defect", "host": "α-Al₂O₃", "formula": "Al2O3", "defect": "Cl on a site of O paired with Si on a site of Al", "symbol": "Cl_O–Si_Al", "charge": "0", "space_group_of_the_host": "R-3c", "series": ["Local modes of Si on a site of Al paired with another defect, in α-Al₂O₃", "Local modes of Cl_O–Si_Al in α-Al₂O₃, by charge", "Local modes of Cl_O–Si_Al(0) across hosts"], "method": "Every value is calculated by DFT, and not measured, in the plane-wave PAW program VASP 6.6.1, and is in the meta-GGA r²SCAN unless it's under another method's name. The cell has 80 sites, on the lattice of r²SCAN in our DFT code, with one mean-value k-point, a cutoff of 500 eV and the PAW files Al, Cl_GW, O_GW_new and Si. Each run began with a rough one in PBEsol. The form and spin that it starts from were the lowest at this charge in HSE06, in a search of many sites, shapes and spins in our DFT code, on an earlier build, in which this charge is stable for some Fermi levels. That leaves out states whose carrier spreads into the host's bands. Such a search misses a lower form in about 4% of cases. r²SCAN relaxed that start, and moved the light atom (Si#1) by ±0.02 Å along three axes. The other force constants began as the perfect supercell's in r²SCAN, with guessed springs for new bonds. Those that a local mode needs were then calculated, by further moves along it, until at least 95% of it lay along calculated moves. That analysis is by our own code. To compare methods, the screened hybrid HSE06 and the GGAs PBEsol and RPBE were each set to relax the defect in that cell, and to move one light atom there along its stiffest axis. All keep that one lattice. Each method's own would change its values. There is no dispersion term, spin–orbit coupling, temperature or zero-point expansion of the lattice.", "lab_check": "For modes of heavier atoms, r²SCAN passed a check against 45 measured lines in semiconductors, with none in an oxide. It found no mode for one. Its harmonic values of the rest were 2.0% off on average and 9% at worst, and its changes between defects in one host were 8% off, with the right sign in 269 of the 270 that were over 3%. HSE06 was about 2% off, and PBEsol and RPBE 3 to 4% too low. Over both H and heavier atoms, 45 isotope shifts were 4.6% off. Most of the measured lines were read in abstracts, reviews and tables, and no mode in a gap of the host's bands was among them.", "known_error": "In 95 defects in oxides, nitrides and other crystals with wide gaps, a cell of about twice this size changed local modes by 0.5% on average and 2.6% at most, but for one that relaxed otherwise. A 2×2×2 k-mesh changed those of about 120 defects by 0.2% on average and 3% at most. Harder PAW files at 950 eV changed 115 defects' modes by 0.5% on average and 7% at most. Moving every atom changed three defects' by at most 0.2%. A mode near a band's edge can count as local in one cell and not in another, and one can be missed if it's weakly localised, above all in a gap, or if it lies mostly on a displaced neighbour. Under 1,000 cm⁻¹ HSE06's values, which come from its forces, are now and then rough. ", "definitions": "A local mode here lies outside the perfect crystal's phonon bands (over 1% above their top, or in a gap and 2.5% clear of them), and has at least 30% of its kinetic energy on the light atoms and their neighbours. The defect's other atoms may have modes of their own, which are given apart, and only where they were calculated and lie over 2% above the bands. The point group is that of the atoms within about 3 Å of the defect, to 0.05 Å. Modes that it makes degenerate are given as one, at their mean, since the cell's shape and its k-points can split them, and can lower the point group too. Wavenumbers are harmonic unless they're called anharmonic, and are for each element's commonest isotope. Whether a mode shows in infrared absorption or Raman scattering isn't calculated. A light atom's force constants and own wavenumbers are with every other atom held, along its three principal axes, and aren't lines of a spectrum. Its quartiles are those of the wavenumbers among which its kinetic energy along that axis is shared once all atoms move. Inside the host's bands these are rough, since they rest mostly on the perfect crystal's force constants, and are no sharp lines. A small v is a vacancy.", "structure_in_r²SCAN": {"shape": "One Cl lies on a 4-fold site of O, with 3 Al at 2.11 to 2.20 Å and 6 O at 2.61 to 2.72 Å. One Si lies between the sites, with 3 O at 1.72 to 1.73 Å. A 6-fold site of Al is empty, 1.90 Å from the Cl and 1.39 Å from the Si. Those two atoms are 2.97 Å apart.", "point_group": "C1", "atoms_Å": {"Si#1": "0.000 0.000 0.000", "O#2": "0.752 1.443 -0.547", "O#3": "0.912 -1.382 -0.499", "O#4": "-1.667 -0.090 -0.469", "Cl#5": "-0.672 -1.320 -2.576"}, "largest_force_left_eV/Å": 0.007}, "electrons_in_r²SCAN": {"net_spin_μB": 0, "least_gap_within_one_spin_at_the_k_point_eV": 3.93, "energies_of_other_net_spins_above_it_unrelaxed_eV": {"2 μB": 3.96}}, "top_of_the_host's_phonon_bands_in_r²SCAN": "877 cm⁻¹, from the force constants of a perfect cell of 190 sites. Those lack the long-range field of the longest longitudinal optical waves, which may lie higher, or in a gap. Without that field a gap among the optical bands can also close, and a mode in it then isn't listed.", "local_modes": "In r²SCAN none was found about Si#1, whose motion is shared among the host's own modes, or only weakly localised.", "light_atoms_in_r²SCAN": [{"atom": "Si#1", "neighbours_Å": {"O#2": 1.717, "O#3": 1.73, "O#4": 1.734}, "principal_axes": [{"axis": "-0.35 -0.94 0.05", "force_constant_eV/Å²": 31.5, "own_wavenumber_cm⁻¹": 554, "quartiles_cm⁻¹": [320, 450, 720]}, {"axis": "-0.94 0.35 0.03", "force_constant_eV/Å²": 30.1, "own_wavenumber_cm⁻¹": 541, "quartiles_cm⁻¹": [320, 450, 690]}, {"axis": "0.05 0.03 1.00", "force_constant_eV/Å²": 25.9, "own_wavenumber_cm⁻¹": 502, "quartiles_cm⁻¹": [280, 380, 650]}]}], "own_wavenumber_of_Si#1_along_its_stiffest_axis": {"by_method_cm⁻¹": {"r²SCAN": 554, "HSE06": 559, "PBEsol": 526, "RPBE": 533}, "methods'_range_as_%_of_their_mean": 6.1}, "bonds_by_method_Å": {"mean from Si#1 to O#2, O#3 and O#4": {"r²SCAN": 1.727, "HSE06": 1.721, "PBEsol": 1.745, "RPBE": 1.741}}, "host_crystal": {"primitive_cell_Å": ["-4.7596 0.0000 0.0000", "2.3798 -4.1219 0.0000", "-2.3798 1.3740 4.3321"], "supercell_matrices": {"80 sites": [[-2, -2, 0], [-2, 0, 0], [0, 0, -2]]}}, "run_times": ["r²SCAN relaxation, force constants and local modes, in VASP, in the small cell (80 atoms): 874 s on 16 vCPUs (Intel Xeon).", "HSE06 relaxation and displacements, in VASP, in the small cell (80 atoms): 1,225 s on 16 vCPUs (AMD EPYC).", "PBEsol relaxation and displacements, in VASP, in the small cell (80 atoms): 277 s on 16 vCPUs (AMD EPYC).", "RPBE relaxation and displacements, in VASP, in the small cell (80 atoms): 208 s on 16 vCPUs (AMD EPYC).", "r²SCAN single point at another spin, in VASP, in the small cell (80 atoms): 89 s on 16 vCPUs (AMD EPYC)."]}